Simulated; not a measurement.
{"formula": "NbS2", "space_group": "P-6m2", "property": "Bader charges", "method": {"name": "r²SCAN+rVV10, with Bader's analysis of the density", "program": "our DFT code", "known_error": "In our tests on over 100 crystals, our DFT code's and VASP's mean charges of an element differed by 0.01 e in the median, and by about 0.3 e at most, in perchlorates, where our DFT code's match a calculation with all the electrons."}, "notes": ["A Bader charge is not an oxidation state: in a salt it's usually smaller, and in an alloy it also counts how the atoms share the space.", "Our own script averages the atoms' charges, and gives any maximum of the density on a bond between two like atoms of a non-metal or metalloid to those atoms.", "Electrons between the atoms, as in an electride, count as an atom's unless the density has a maximum there.", "The remaining notes are on the crystal's structure and ground state.", "r²SCAN+rVV10 can give a metal moments that are too large, or that the real one lacks, and can choose the wrong order."], "caution": "The crystal's structure or ground state is in some doubt; see the notes after the results.", "structure": {"cell": {"a": 3.344, "c": 24.343}, "sites": [["Nb", "1a", 0, 0, 0], ["Nb", "1d", "1/3", "2/3", 0.5], ["Nb", "2g", 0, 0, 0.2484], ["S", "2g", 0, 0, 0.4359], ["S", "2h", "1/3", "2/3", 0.064], ["S", "2i", "2/3", "1/3", 0.1845], ["S", "2i", "2/3", "1/3", 0.3126]], "relaxed_in": "r²SCAN+rVV10", "starting_structure": "a guess, made by putting other elements into another crystal's structure, and relaxing or resizing it with learned potentials"}, "values": {"mean_charges_e": {"Nb": 1.73, "S": -0.87}, "mean_basin_volumes_Å3": {"Nb": 12.6, "S": 23.2}}, "ground_state": {"method": "r²SCAN+rVV10", "program": "our DFT code", "energy_above_hull_meV_per_atom": 0, "magnetic_order": "ferromagnetic", "kind_of_order_is_decided_in_this_method": false}, "notes_on_the_results": {"notes": ["The remaining notes are on the crystal's structure and ground state.", "The magnetic order is undecided, since the lowest states are too close to rank with confidence."]}, "run_times": {"this_property": ["Our DFT code, r²SCAN+rVV10 single point with Bader charges (12 atoms, 450 k-points, spin-polarised): 57 s on 16 vCPUs (Intel Xeon)."]}}